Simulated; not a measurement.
{"material": "Pm-3m PrB₆(111) on Pm-3m KMnF₃(111)", "family": "metals on semiconductors and insulators", "design": {"substrate": "KMnF3", "film": "PrB6", "fit": 1}, "method": "One abrupt interface between two stoichiometric slabs in vacuum, at 0 K, with the film strained to the substrate. Indices are on the axes of each space group's standard setting. Each crystal was relaxed beforehand in r²SCAN+rVV10 in VASP. The learned potential PET-MAD ranked its faces and endings, and with D3 chose the arrangement, and but for magnetic metals and some other magnets set the film's thinning and inner displacements and each slab's far face, which DFT holds as they are. r²SCAN+rVV10 in our DFT code (PAW, 480 eV, dipole correction) relaxed up to 6 Å on each side of the interface, and the same atoms of each slab alone, for up to three pairs of endings. The values are those of the pair with the highest work of separation less the cost of its two cuts, which is the potential's less what the bare slabs gain in DFT. Band edges are those of the unstrained bulk crystals in HSE06, plus any spin–orbit shift from r²SCAN in VASP, lined up by the atoms' potentials in each slab's middle, and followed to the interface along any field there.", "check_against_measurements": {"summary": "The barriers were compared with published measurements on 249 pairs, whatever face was measured and with a pair's two barriers related by its measured gap, and were 0.45 eV off for electrons and 0.53 for holes (root mean square), with the largest misses on wide gaps. Their differences between two substrates under one metal beat predicting none, though for electrons only narrowly without the gaps of over 5 eV, but those between two metals on one substrate didn't: they were 0.44 eV off against 0.38, though 70% of those measured at 0.2 eV or more had the right sign. The works were compared with those of 62 pairs, mostly from liquid drops on ceramics or glass and then raised by 28% (the median by which the solid metals' calculated surface energies exceed their liquids' measured surface tensions), and were 0.76 J/m² too high on average, most of all on nitrides, SiC and diamond, and their differences were worse than predicting none (1.04 against 0.54 J/m²). The dipole is unchecked. Where two metals' barriers were calculated to differ by 0.65 eV or more, the measured difference was typically a third of that, so a ranking of metals is the calculation's, and may not hold in real contacts. The 25 electron barriers that were calculated at 0.6 eV or less, with 1.5 eV or more for holes, were 0.5 eV too low on average. About a fifth of the library was added after this comparison: most of its magnets, ordered alloys and semimetals, every crystal of over 24 atoms, and those with Pr, Nd or a noble gas. Eleven electron barriers with those metals, seven of them Cr's, were then 0.77 eV off, or 0.43 without Cr on BN, which was 2.2 eV too low. Three more were stopped unfinished.", "properties": {"electron barrier": {"bar": "missed, with an error in a change of substrate of 0.63 eV, against a bar of 0.40 and 1.31 for predicting no change", "least_change_taken_as_resolved": "0.65 eV"}, "hole barrier": {"bar": "missed, with an error in a change of substrate of 0.80 eV, against a bar of 0.40 and 1.71 for predicting no change", "least_change_taken_as_resolved": "0.8 eV"}}, "failed": {"a barrier's change between two metals on one substrate": "an error of 0.44 eV, against a bar of 0.40 and 0.38 for predicting no change", "work of separation": "an error in a change of 1.04 J/m², against a bar of 0.45 and 0.54 for predicting no change"}}, "known_limit": "Against measurements of liquid metals on crystals with a gap, this method's works of separation did worse than predicting no change. They are those of ideal, clean faces, and can be many times the measured ones, above all on diamond, SiC and nitrides. Our DFT code often warns that a k-mesh, which is shifted off Γ, lacks the crystal's symmetry. For 107 bulk crystals with that warning, the HSE06 gaps were within 0.1 eV of VASP's. Its effect on the slabs is untested.", "warnings": ["HSE06 can miss a magnet's gap by over 1 eV. It makes those of iron(III)'s and chromium(III)'s oxides too wide, and those of manganese(II)'s compounds too narrow.", "The 4f electrons of Pr are held in the core, as for a trivalent atom, by pslibrary's PAW files with an added f projector that was set by agreement with VASP.", "Nothing tests how far the two crystals would react in time, or whether this interface could be grown. Other faces, endings or oxygen contents can give very different values."], "caution": "Some of these results are doubtful; see the notes after them.", "substrate": {"formula": "KMnF3", "space_group": "Pm-3m", "lattice_lengths_A": [4.153, 4.153, 4.153], "face": "(111)", "cells_in_the_ending": 2, "outer_planes_before_relaxing": "F₂, Mn₂ at 1.2 Å, K₂F₆ at 2.4 Å", "on_the_relaxed_bare_face": "each element's outermost atom lies at a depth of 0.0 Å for F, 0.9 Å for Mn and 2.0 Å for K", "space_group_note": "The group is that without the spins. The cell was relaxed in a magnetic order of lower symmetry.", "hse06_gap_eV": 5.08, "r2scan_rvv10_gap_without_spin_orbit_coupling_eV": 3.21, "spin_orbit_coupling_included": false, "bare_ionisation_energy_eV": 6.94, "bare_electron_affinity_eV": 1.86}, "film": {"formula": "PrB6", "space_group": "Pm-3m", "lattice_lengths_A": [4.135, 4.135, 4.135], "face": "(111)", "cells_in_the_ending": 1, "outer_planes_before_relaxing": "B₃, Pr at 0.5 Å, B₃ at 1.0 Å, B₃ at 2.4 Å", "on_the_relaxed_bare_face": "each element's outermost atom lies at a depth of 0.0 Å for B and 0.5 Å for Pr", "note": "The lattice lengths are the unstrained crystal's, and the bare levels the strained film's.", "bare_work_function_eV": 4.02}, "fit": "2 cells of PrB₆(111) on 2 of KMnF₃(111), with [10-1] along [1-10], in 59.7 Å² and 150 atoms; the film is strained by +0.4% and +0.4% in the plane and −0.2% along its normal", "values": {"electron_barrier_eV": 3.12, "hole_barrier_eV": 1.95, "work_of_separation_J_per_m2": 1.22, "shortest_distance_across_A": 2.21, "interface_dipole_eV": -0.97}, "standard_errors": {}, "definitions": {"electron_barrier_eV": "The substrate's conduction edge less the Fermi level.", "hole_barrier_eV": "The Fermi level less the substrate's valence edge.", "work_of_separation_J_per_m2": "The energy to part the interface into two relaxed slabs, with the film still strained.", "shortest_distance_across_A": "The shortest distance between an atom of the substrate and one of the film.", "interface_dipole_eV": "How far joining raises the film's levels against the substrate's, from where a common vacuum level puts them."}, "search": ["the learned potential PET-MAD, with D3's dispersion, relaxed 32 placings of 2 pairs of endings, and has a work of separation of 1.08 J/m² for this one", "KMnF₃(111) is made neutral by a partly filled outer plane, and ends, before relaxing and in 2 cells of its face, in F₂, Mn₂ at 1.2 Å, K₂F₆ at 2.4 Å", "PrB₆ ends, before relaxing and in one cell of its face, in B₃, Pr at 0.5 Å, B₃ at 1.0 Å, B₃ at 2.4 Å", "the potential has no spin, and was given Zn in place of Mn and La in place of Pr"], "other_endings": ["in the same DFT with KMnF₃ ending in K₂F₄, Mn₂ at 1.2 Å, K₂F₆ at 2.4 Å, which ranks 0.60 J/m² behind: electron barrier 1.26 eV, hole barrier 3.82 eV, dipole +2.21 eV and work of separation 0.66 J/m², with a bare ionisation energy of 5.62 eV for KMnF₃ and Pr–F nearest across (its joined cell's furthest atom, of K, moved 0.34 Å)"], "bonding": "shortest distance across 2.21 Å (Pr–F, the film's atom first); contacts within 1.17 times their covalent radii and 0.7 Å of both atoms' shortest: Pr–F 3.3 per nm² at 2.21 Å, B–Mn 6.7 per nm² at 2.33–2.35 Å", "magnetism": ["bulk KMnF₃ is antiferromagnetic, with 4.6 µB on Mn, which came lowest from 4 collinear starts in VASP's r²SCAN before it was relaxed, by 16 meV for each magnetic atom; longer and non-collinear orders weren't tried, and the real crystal's may differ", "in our DFT code's spheres, which differ from VASP's, its magnetic atoms nearest the interface have 3.9 µB on Mn, against 3.8 µB on Mn at the bare face; inside the slab they have 4.1 to 4.2 µB on Mn", "KMnF₃'s cells are counted as magnetic ones, and its slab's moments needn't cancel", "with spins started as in the bulk, the joined cell has 0.4 µB, and its parts 0.0"], "moments_of_the_structures_atoms_bohr_magnetons": [0.06, 0.06, 0.0, 0.06, 0.06, 0.0, 3.86, 3.86, 0.0, -0.0, -0.0, 0.02, 0.0, -0.0, -0.0, 0.02, -4.06, -4.06, 0.0, 0.0, -0.0, 0.0, 0.0, 0.0, -0.0, 0.0, 4.09, 4.09, 0.0, -0.0, -0.0, -0.0, 0.0, -0.0, -0.0, -0.0, -4.17, -4.17, -0.0, -0.0, -0.0, 0.0, -0.0, -0.0, -0.0, 0.0, 4.17, 4.17, -0.0, -0.0, -0.0, -0.0, -0.0, -0.0, -0.0, -0.0, -4.14, -4.14, -0.0, -0.0, -0.01, 0.0, -0.0, -0.0, -0.01, 0.0, 4.13, 4.13, -0.0, -0.01, -0.01, -0.01, -0.0, -0.01, -0.01, -0.01, -3.91, -3.91, -0.03, -0.03, 0.0, 0.0, 0.0, 0.0, 0.0, 0.0, 0.0, 0.0, -0.0, 0.0, 0.0, -0.0, 0.0, -0.0, 0.0, 0.0, 0.0, -0.01, -0.0, -0.0, -0.0, -0.0, 0.0, -0.0, 0.01, -0.0, -0.01, -0.0, -0.0, -0.0, -0.0, -0.0, -0.0, -0.01, -0.0, 0.0, 0.0, 0.0, 0.0, 0.0, 0.0, 0.0, 0.0, -0.0, 0.0, 0.0, -0.0, 0.0, -0.0, 0.0, 0.0, 0.0, -0.01, -0.0, -0.0, -0.0, -0.0, 0.0, -0.0, 0.01, -0.0, -0.01, -0.0, -0.0, -0.0, -0.0, -0.0, -0.0, -0.01, -0.0], "structure": {"cell_A": [[-2.937, 5.086, 0.0], [-8.81, -5.086, 0.0], [0.0, 0.0, 43.2]], "symbols": "F F K F F K Mn Mn K F F F K F F F Mn Mn F F F K F F F K Mn Mn K F F F K F F F Mn Mn F F F K F F F K Mn Mn K F F F K F F F Mn Mn F F F K F F F K Mn Mn K F F F K F F F Mn Mn F F B B B Pr B B B B B B Pr B B B B B B Pr B B B B B B Pr B B B B B B Pr B B B B B B Pr B B B B B B Pr B B B B B B Pr B B B B B B Pr B B B B B B Pr B B B", "substrate_atoms": 80, "positions_from_the_learned_potential_A": [[-7.22, -2.5, 6.8], [-8.71, 0.09, 6.8], [-3.02, 5.03, 6.71], [-4.27, 2.59, 6.8], [-2.84, 0.08, 6.8], [-5.96, -0.06, 6.71], [-8.91, 1.63, 7.89], [-3.04, 1.63, 7.89], [-5.8, 3.43, 8.85], [-7.21, 0.99, 8.88], [-5.69, -1.65, 8.89], [-10.23, 0.87, 9.15], [-8.73, -1.65, 8.85], [-1.34, 0.99, 8.88], [-2.75, 3.43, 8.89], [-4.36, 0.87, 9.14], [-11.74, 0.0, 10.12], [-5.87, 0.0, 10.12], [-4.44, -0.87, 11.29], [-5.91, 1.67, 11.29], [-1.5, -0.86, 11.15], [-8.77, 1.72, 11.31], [-10.32, -0.87, 11.29], [-8.85, -3.42, 11.29], [-7.37, -0.87, 11.14], [-2.9, 1.72, 11.31], [-5.87, 3.39, 12.34], [-8.81, -1.7, 12.34], [-2.94, 5.09, 13.53], [-4.4, 2.54, 13.53], [-2.94, -0.0, 13.53], [-7.34, 2.54, 13.53], [-5.87, 0.0, 13.53], [-7.34, -2.54, 13.53], [-8.81, 0.0, 13.53], [-1.47, 2.54, 13.53], [-8.81, 1.7, 14.73], [-2.94, 1.7, 14.73], [-1.47, 0.85, 15.93], [-2.94, 3.39, 15.93], [-10.28, 0.85, 15.93], [-5.87, 3.39, 15.93], [-7.34, 0.85, 15.93], [-5.87, -1.7, 15.93], [-4.4, 0.85, 15.93], [-8.81, -1.7, 15.93], [-2.94, 5.09, 17.13], [-5.87, 0.0, 17.13], [-8.81, 1.7, 18.33], [-10.28, -0.85, 18.33], [-8.81, -3.39, 18.33], [-4.4, 4.24, 18.33], [-2.94, 1.7, 18.33], [-4.4, -0.85, 18.33], [-5.87, 1.7, 18.33], [-7.34, -0.85, 18.33], [-5.88, 3.39, 19.43], [-8.81, -1.7, 19.43], [-7.35, -2.54, 20.62], [-8.83, 0.0, 20.62], [-7.39, 2.5, 20.52], [-0.0, 0.0, 20.55], [-4.4, 2.53, 20.61], [-2.94, -0.01, 20.63], [-1.52, 2.5, 20.52], [-5.88, -0.01, 20.54], [-8.81, 1.69, 21.8], [-2.94, 1.69, 21.8], [-5.99, 3.28, 22.57], [-7.19, 0.94, 22.86], [-5.67, -1.62, 22.84], [-10.25, 0.86, 22.94], [-8.95, -1.76, 22.58], [-1.31, 0.97, 22.85], [-2.77, 3.48, 22.84], [-4.39, 0.87, 22.93], [-0.03, -0.01, 23.98], [-5.89, -0.02, 23.98], [-1.85, -1.05, 24.51], [-7.68, -1.12, 24.52], [-7.24, -1.69, 36.49], [-2.98, -1.7, 36.49], [-8.05, -0.3, 36.49], [-5.12, 0.46, 36.08], [-5.97, -2.43, 35.76], [-4.25, -2.43, 35.76], [-8.05, 1.16, 35.76], [-7.18, 1.66, 34.28], [-5.98, -3.43, 34.28], [-5.11, -1.92, 34.28], [-8.05, -1.24, 33.72], [-5.99, 0.97, 33.31], [-4.23, 0.97, 33.31], [-5.11, -0.55, 33.31], [-4.24, -0.04, 31.87], [-5.99, -0.04, 31.87], [-5.12, 1.48, 31.87], [-5.12, -2.93, 31.36], [-3.06, -0.72, 30.89], [-7.17, -0.72, 30.89], [-5.11, 2.84, 30.89], [-7.17, -1.74, 29.45], [-3.06, -1.74, 29.45], [-8.05, -0.21, 29.45], [-5.13, 0.44, 28.96], [-5.98, -2.42, 28.47], [-4.24, -2.42, 28.47], [-8.04, 1.16, 28.47], [-7.18, 1.66, 26.98], [-5.97, -3.42, 27.0], [-5.11, -1.93, 26.98], [-8.08, -1.24, 26.64], [-5.92, 0.94, 26.21], [-4.29, 0.94, 26.26], [-5.1, -0.47, 26.21], [-4.3, 3.39, 36.49], [-8.85, -1.7, 36.49], [-2.18, -0.3, 36.49], [-8.05, -4.62, 36.08], [-3.04, 2.66, 35.76], [-10.12, -2.43, 35.76], [-2.18, 1.16, 35.76], [-1.31, 1.66, 34.28], [-3.04, 1.66, 34.28], [-2.18, 3.16, 34.28], [-2.17, -1.24, 33.72], [-8.93, -4.11, 33.31], [-7.17, -4.11, 33.31], [-10.99, -0.55, 33.31], [-10.11, -0.04, 31.87], [-0.12, -0.04, 31.87], [-8.05, -3.61, 31.87], [-2.18, 2.16, 31.36], [-8.93, -0.72, 30.89], [-1.3, -0.72, 30.89], [-8.05, -2.24, 30.89], [-4.23, 3.35, 29.45], [-8.93, -1.74, 29.45], [-2.18, -0.21, 29.45], [-8.07, -4.65, 28.96], [-3.04, 2.67, 28.47], [-10.11, -2.42, 28.47], [-2.17, 1.16, 28.47], [-1.31, 1.66, 26.98], [-3.03, 1.67, 27.0], [-2.17, 3.15, 26.98], [-2.21, -1.25, 26.65], [-8.85, -4.15, 26.22], [-7.23, -4.15, 26.26], [-10.97, -0.47, 26.21]], "relaxed_positions_A": [[-7.22, -2.5, 6.8], [-8.71, 0.09, 6.8], [-3.02, 5.03, 6.71], [-4.27, 2.59, 6.8], [-2.84, 0.08, 6.8], [-5.96, -0.06, 6.71], [-8.91, 1.63, 7.89], [-3.04, 1.63, 7.89], [-5.8, 3.43, 8.85], [-7.21, 0.99, 8.88], [-5.69, -1.65, 8.89], [-10.23, 0.87, 9.15], [-8.73, -1.65, 8.85], [-1.34, 0.99, 8.88], [-2.75, 3.43, 8.89], [-4.36, 0.87, 9.14], [-11.74, 0.0, 10.12], [-5.87, 0.0, 10.12], [-4.44, -0.87, 11.29], [-5.91, 1.67, 11.29], [-1.5, -0.86, 11.15], [-8.77, 1.72, 11.31], [-10.32, -0.87, 11.29], [-8.85, -3.42, 11.29], [-7.37, -0.87, 11.14], [-2.9, 1.72, 11.31], [-5.87, 3.39, 12.34], [-8.81, -1.7, 12.34], [-2.94, 5.09, 13.53], [-4.4, 2.54, 13.53], [-2.94, 0.0, 13.53], [-7.34, 2.54, 13.53], [-5.87, 0.0, 13.53], [-7.34, -2.54, 13.53], [-8.81, 0.0, 13.53], [-1.47, 2.54, 13.53], [-8.81, 1.7, 14.73], [-2.94, 1.7, 14.73], [-1.47, 0.85, 15.93], [-2.94, 3.39, 15.93], [-10.28, 0.85, 15.93], [-5.87, 3.39, 15.93], [-7.34, 0.85, 15.93], [-5.87, -1.7, 15.93], [-4.4, 0.85, 15.93], [-8.81, -1.7, 15.93], [-2.94, 5.09, 17.13], [-5.87, 0.0, 17.13], [-8.81, 1.7, 18.33], [-10.28, -0.85, 18.33], [-8.81, -3.39, 18.33], [-4.4, 4.24, 18.33], [-2.94, 1.7, 18.33], [-4.4, -0.85, 18.33], [-5.87, 1.7, 18.33], [-7.34, -0.85, 18.33], [-5.88, 3.39, 19.5], [-8.81, -1.7, 19.5], [-7.34, -2.55, 20.69], [-8.84, 0.02, 20.67], [-7.42, 2.49, 20.55], [0.0, 0.01, 20.63], [-4.4, 2.51, 20.67], [-2.95, 0.0, 20.7], [-1.55, 2.5, 20.56], [-5.86, 0.0, 20.63], [-8.81, 1.7, 21.94], [-2.93, 1.7, 21.94], [-5.98, 3.28, 22.66], [-7.13, 0.94, 22.91], [-5.63, -1.56, 22.91], [-10.28, 0.83, 23.05], [-8.95, -1.74, 22.66], [-1.24, 0.99, 22.91], [-2.75, 3.53, 22.91], [-4.43, 0.87, 23.05], [-0.03, -0.0, 24.19], [-5.89, -0.02, 24.19], [-1.84, -1.01, 24.57], [-7.67, -1.1, 24.57], [-7.25, -1.7, 36.55], [-2.99, -1.71, 36.54], [-8.06, -0.31, 36.55], [-5.12, 0.45, 36.14], [-5.98, -2.44, 35.82], [-4.26, -2.44, 35.82], [-8.06, 1.16, 35.82], [-7.19, 1.65, 34.34], [-5.99, -3.44, 34.34], [-5.12, -1.93, 34.34], [-8.05, -1.24, 33.78], [-6.0, 0.96, 33.37], [-4.24, 0.97, 33.37], [-5.12, -0.56, 33.37], [-4.24, -0.05, 31.93], [-6.0, -0.05, 31.93], [-5.12, 1.47, 31.93], [-5.12, -2.94, 31.42], [-3.06, -0.73, 30.96], [-7.17, -0.73, 30.96], [-5.12, 2.83, 30.96], [-7.18, -1.75, 29.53], [-3.08, -1.76, 29.54], [-8.06, -0.23, 29.53], [-5.13, 0.45, 29.05], [-6.01, -2.43, 28.55], [-4.25, -2.43, 28.57], [-8.07, 1.13, 28.55], [-7.18, 1.65, 27.11], [-5.98, -3.43, 27.09], [-5.11, -1.92, 27.11], [-8.1, -1.27, 26.73], [-5.91, 0.95, 26.32], [-4.29, 0.94, 26.31], [-5.08, -0.48, 26.33], [-4.31, 3.38, 36.55], [-8.86, -1.71, 36.54], [-2.18, -0.31, 36.55], [-8.06, -4.63, 36.14], [-3.04, 2.65, 35.82], [-10.13, -2.44, 35.82], [-2.18, 1.16, 35.82], [-1.32, 1.65, 34.34], [-3.05, 1.65, 34.34], [-2.18, 3.15, 34.34], [-2.18, -1.24, 33.78], [-8.94, -4.12, 33.37], [-7.18, -4.12, 33.37], [-11.0, -0.56, 33.37], [-10.12, -0.05, 31.93], [-0.12, -0.05, 31.93], [-8.06, -3.62, 31.93], [-2.19, 2.15, 31.42], [-8.94, -0.73, 30.96], [-1.3, -0.73, 30.96], [-8.06, -2.26, 30.96], [-4.25, 3.33, 29.53], [-8.95, -1.76, 29.54], [-2.19, -0.23, 29.53], [-8.07, -4.64, 29.05], [-3.07, 2.65, 28.55], [-10.12, -2.43, 28.57], [-2.19, 1.13, 28.55], [-1.3, 1.65, 27.11], [-3.04, 1.66, 27.09], [-2.18, 3.16, 27.11], [-2.23, -1.26, 26.73], [-8.85, -4.13, 26.33], [-7.22, -4.15, 26.31], [-10.96, -0.48, 26.32]], "largest_force_eV_per_A": 0.055}, "notes_on_the_results": {"warnings": ["The slab of KMnF₃ carries a field, by which its levels are put 0.29 eV higher at the interface than in its middle. The values are less sure for that.", "KMnF₃'s bare levels, and so the dipole, are those of its partly filled plane, and may be far from a real surface's. So may the line-up, where the crystals hardly bond."]}, "run_times": ["structure search with the learned potential PET-MAD and D3 (150 atoms): 354 s on 16 vCPUs (AMD EPYC).", "r²SCAN+rVV10 potentials and edges of a bulk crystal in our DFT code (10 atoms): 7 s on 16 vCPUs (AMD EPYC).", "HSE06 band edges of a bulk crystal in our DFT code (10 atoms): 36 s on 16 vCPUs (Intel Xeon).", "r²SCAN+rVV10 relaxation of a slab in our DFT code, 5 runs (70 to 150 atoms): 82 to 2,100 s each on 16 vCPUs (AMD EPYC, Intel Xeon).", "r²SCAN+rVV10 single point of a slab in our DFT code, 2 runs (150 atoms): 365 to 548 s each on 60 vCPUs (AMD EPYC, Intel Xeon).", "r²SCAN+rVV10 single point of a slab in our DFT code, 3 runs (70 to 80 atoms): 91 to 437 s each on 16 vCPUs (Intel Xeon)."]}